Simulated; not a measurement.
{"formula": "CaAu2(SO4)4", "space_group": "C2/m", "property": "effective masses", "method": {"name": "r²SCAN without spin–orbit coupling or phonons, as the bare bands' conductivity masses, averaged over each edge's carriers at 300 K", "program": "The DFT code and BoltzTraP2 26.3.1"}, "notes": ["A carrier's mass is the harmonic mean over directions.", "The distance to the next band is the least at one k-point, among the states within 0.1 eV of the edge.", "Spin–orbit coupling on its heavy atoms can change the masses markedly.", "Values are capped at 50 mₑ. A heavier mass is only rough, and the interpolation's noise can make it far too light.", "Coordinates of k are in the reciprocal axes of the conventional cell.", "The remaining notes are on the crystal's structure and ground state.", "In our tests on compounds of Rh, Ir, Pd, Pt or Au with oxygen or a halogen, the gap in r²SCAN was typically 30 to 50% narrower than HSE06's, which may itself be too wide."], "caution": "Some of these results are doubtful; see the notes after them.", "structure": {"cell": {"a": 9.098, "b": 8.933, "c": 8.687, "beta": 110.86}, "sites": [["Ca", "2a", 0, 0, 0], ["Au", "2c", 0, 0, 0.5], ["Au", "2d", 0, 0.5, 0.5], ["S", "8j", 0.1634, 0.2493, 0.7411], ["O", "8j", 0.0168, 0.3479, 0.674], ["O", "8j", 0.1378, 0.1576, 0.8654], ["O", "8j", 0.1691, 0.1527, 0.5972], ["O", "8j", 0.1956, 0.1615, 0.2105]], "relaxed_in": "r²SCAN", "starting_structure": "a guess, made by putting other elements into another crystal's structure, and relaxing or resizing it with learned potentials"}, "values": {"electron_mass_mₑ": 17, "electron_masses_by_direction_mₑ": {"at 16° from the normal to the ab plane": 9.9, "along b": 14, "at 16° from a": "over 50"}, "electron_density_of_states_mass_mₑ": 16, "effective_density_of_conduction_states_at_300_K_per_cm3": 1.6e+21, "conduction_bottom_at": "near k = (0.03, 0.34, 0.48)", "distance_to_the_next_conduction_band_eV": 0.07, "hole_mass_mₑ": 12, "hole_masses_by_direction_mₑ": {"along b": 4.6, "at 9° from a": 45, "at 9° from the normal to the ab plane": "over 50"}, "hole_density_of_states_mass_mₑ": 13, "effective_density_of_valence_states_at_300_K_per_cm3": 1.2e+21, "valence_top_at": "Γ", "distance_to_the_next_valence_band_eV": 0.05}, "ground_state": {"method": "r²SCAN", "program": "dft", "energy_above_hull_meV_per_atom": 0, "magnetic_order": "none"}, "notes_on_the_results": {"notes": ["Electrons, whose edge lies at a point near k = (0.03, 0.34, 0.48): 9.88 mₑ at 16° from the normal to the ab plane, 14.2 along b and 190 at 16° from a, with a harmonic mean of 17.0. Their density-of-states mass, with all bands and valleys, is 16.1 mₑ. At the edge's own wavevector, the next band lies 0.18 eV higher. Among the states within 0.1 eV of the edge, that vertical distance falls to about 0.07 eV.", "Holes, whose edge lies at Γ: 4.58 mₑ along b, 45.4 at 9° from a and 82 at 9° from the normal to the ab plane, with a harmonic mean of 11.9. Their density-of-states mass, with all bands and valleys, is 13.2 mₑ. At the edge's own wavevector, the next band lies 0.31 eV lower. Among the states within 0.1 eV of the edge, that vertical distance falls to about 0.05 eV."], "on_the_method": {"known_error": "We have no test on bands as narrow as its electrons' and holes', whose masses depend strongly on the functional, and whose real carriers often hop as small polarons."}}, "run_times": {"this_property": ["r²SCAN single point with band energies, 5 runs (23 atoms, 32 k-points): from 12 s (bands at 54 k-points) to 43 s (bands at 320 k-points) on 16 vCPUs (AMD EPYC), summing to 2.2 min.", "r²SCAN single point with band energies (23 atoms, 32 k-points, bands at 1 k-point): 10 s on 4 vCPUs (AMD EPYC).", "BoltzTraP2, band interpolation and Boltzmann transport (23 atoms, 5 bands, 465 irreducible k-points): 4 s on 4 vCPUs (Intel Xeon).", "Together these used 36 vCPU-minutes."]}}